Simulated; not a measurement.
{"property": "nucleation of a metal on a surface: a small cluster, flat against heaped", "metal": "Sb", "atoms": 2, "substrate": "bare tetragonal W₂N(001), of the β-Mo₂N type", "series": ["Sb clusters on bare tetragonal W₂N(001), of the β-Mo₂N type, by the number of atoms", "Clusters of 2 atoms on bare tetragonal W₂N(001), of the β-Mo₂N type, by the metal", "Clusters of 2 Sb atoms, by the substrate"], "slab": "The slab was cut from the bulk crystal, with 4 atomic layers. The lowest 2 are held at the bulk's places. Its cell has 96 atoms. This ordered crystal is a model of the cubic phase, whose N atoms are disordered. So a structure in which the slab's atoms have moved far can count some of that gain as binding.", "method": "Plane-wave PAW DFT, with a dipole correction, a 3×3 k-mesh and 0.15 eV of Gaussian smearing, from which the energies are extrapolated to none. PBEsol (cutoff 510 eV) chose the structures. r²SCAN+rVV10 (510 eV) and RPBE (510 eV) relaxed those again wherever they give a value, with no wider search. All are on r²SCAN+rVV10's lattice. In the DFT code each final energy had a search for lower electronic states with collinear spins, which doesn't try every magnetic order. There is no spin–orbit, zero-point or thermal term, and no vibrations were calculated. The free atom is in each method's lowest state, which needn't be the real atom's.", "search": "The learned potentials PET-MAD-S v1.6.0 and PET-OMat-S v1.0.0 (with D3) and a third one relaxed 366 random, grown and altered starts, and any that split or came within 4.3 Å of its periodic image was dropped. PBEsol at 450 eV on a 2×2 k-mesh shifted off Γ began to relax 6 of their low structures, and went on with 5, of which 3 had the full settings. A potential also chose some of the relaxations' steps, but every structure here ends on DFT's own forces (at most 0.06 eV/Å, or 0.08 in the other relaxed methods).", "definitions": "A cluster is heaped if an atom sits on top of others, or stands over 1.2 Å above one and clearly further from the slab, so an upright one counts. Any other is called flat, and can be tilted, puckered or even three-dimensional. Either may be a saddle. One under which a bond of the slab has parted counts apart, as reacted. Reactions, alloying and defects weren't searched for. But for their difference, the energies are of the lower of flat and heaped, and a positive binding is a gain.", "known_errors": "This method missed our own marks against measurements. In r²SCAN+rVV10, dimers' binding on metals had a median error of 47% (0.09 eV; always guessing the measured median gives 34%), too strong in 6 of 14, with the right sign in 10 of 11 changes over 0.1 eV. Lone atoms' binding, nearly all on metals, had a median error of 26% (0.53 eV; always guessing the measured median gives 15%), too strong in 21 of 26, with the right sign in 48 of 62 changes over 0.1 eV. Whether the flat cluster of six is the lower gave the observed wetting in 50 of 59 pairs, and wrongly said 'wets' in 9 and 'does not wet' in 0, while guessing that metals alone are wetted gets 50. No nitride, silica or passivated face was among these. A search of twice the effort from another seed, on 25 random pairs of this sort, ended over 0.1 eV lower for 8 of 129 structures and as much higher for 1 (by at most 1.2 eV, or 11% of that one's binding against free atoms). It found 6 forms that the first hadn't, and missed 3. With a denser mesh (and a metal one layer thicker) or a wider sheet, the binding per atom of 12 clusters of four against free atoms moved by at most 0.09 eV (2%). Heaped less flat moved by at most 0.11 eV (10% of its mean size), but for one case whose new search missed the lowest heap, by 2.0 eV.", "doubts": ["Some of these results are doubtful; see the notes after them."], "energies_eV": {"binding per atom, against lone adatoms": {"PBEsol": -1.16, "r²SCAN+rVV10": -1.15, "RPBE": -1.05}, "binding of the last atom, against a lone adatom": {"PBEsol": -2.32, "r²SCAN+rVV10": -2.3, "RPBE": -2.09}, "binding per atom, against free atoms": {"PBEsol": 4.08, "r²SCAN+rVV10": 3.96, "RPBE": 3.15}}, "agreement_on_the_sign": {"binding per atom, against lone adatoms": "all 3 methods agree"}, "forms_not_found": {"heaped": "Of the heaped structures that PBEsol followed, 1 became flat and 2 fell apart."}, "structures_in_PBEsol": {"surface_cell_ang": [[12.1, 0.0], [0.0, 12.1]], "flat": {"shape": "a line", "raised_atoms": 0, "distances_between_neighbours_ang": [2.78], "each_atom's_nearest_in_the_slab_ang": ["N 2.81, W 2.82, W 2.86", "W 2.76, W 2.78, N 2.99"], "heights_over_the_clean_slab's_highest_atom_but_H_ang": [2.17, 2.02], "largest_move_of_a_slab_atom_but_H_ang": 0.28, "bader_charge_e": -0.33, "atoms'_Hirshfeld_moments_muB": [0.0, 0.0], "moment_of_the_cell_muB": 0.0, "work_function_eV": 4.29, "binding_within_the_cluster_lifted_off_and_frozen_eV": 2.95, "binding_of_that_frozen_cluster_to_the_slab_eV": 5.21, "distance_to_its_periodic_image_ang": 9.3, "atoms_from_its_middle_ang": ["Sb -0.04 -1.39 0.08", "Sb 0.04 1.39 -0.08"], "nearest_slab_atoms_ang": ["W -1.57 1.74 -2.29", "W 1.46 1.86 -2.42", "N -0.02 -2.78 -2.36", "W 1.51 -1.08 -2.26", "W -1.47 -1.22 -2.40", "N -0.03 3.42 -2.27"]}}, "lone_adatom": {"binding_against_the_free_atom_eV": {"PBEsol": 5.25, "r²SCAN+rVV10": 5.12, "RPBE": 4.19}, "in_PBEsol": {"each_atom's_nearest_in_the_slab_ang": ["W 2.81, W 2.81, W 2.90, W 2.90"], "heights_over_the_clean_slab's_highest_atom_but_H_ang": [1.68], "largest_move_of_a_slab_atom_but_H_ang": 0.08, "bader_charge_e": -0.34, "atoms'_Hirshfeld_moments_muB": [0.0], "moment_of_the_cell_muB": 0.0, "work_function_eV": 4.21}}, "free_atom's_unpaired_electrons": {"PBEsol": 3.0, "r²SCAN+rVV10": 3.0, "RPBE": 3.0}, "clean_slab_in_PBEsol": {"work_function_eV": 4.0}, "notes_on_the_results": {"doubts": ["The clean slab is magnetic in r²SCAN+rVV10, which may be an artefact, and the energies there include whatever of that magnetism the metal quenches."]}, "run_times": ["relaxations with a learned potential, and not DFT, 6 runs (97 to 98 atoms): 1 to 10 s each on one shared H100.", "search for a cluster's structures on the learned potential PET-MAD-S v1.6.0, 2 runs (97 to 98 atoms): 324 to 647 s each on 8 vCPUs (AMD EPYC).", "search for a cluster's structures on the learned potential PET-OMat-S v1.0.0, 2 runs (97 to 98 atoms): 176 to 274 s each on 8 vCPUs (AMD EPYC, Intel Xeon).", "PBEsol points of a first look at a cluster, in the DFT code, 3 runs (97 to 98 atoms): 125 to 173 s each on 8 vCPUs (AMD EPYC 9755).", "PBEsol points of a first look at a cluster (first steps chosen on PET-MAD-S v1.6.0, corrected to them), in the DFT code, 2 runs (97 to 98 atoms): 167 to 244 s each on 8 vCPUs (AMD EPYC 9755).", "PBEsol points of a first look at a cluster (first steps chosen on PET-OMat-S v1.0.0, corrected to them), in the DFT code, 4 runs (97 to 98 atoms): 156 to 195 s each on 8 vCPUs (AMD EPYC 9755).", "PBEsol points that relax a cluster (first steps chosen on PET-OMat-S v1.0.0, corrected to them), in the DFT code, 3 runs (98 atoms): 126 to 916 s each on 8 vCPUs (AMD EPYC, AMD EPYC 9755).", "PBEsol points that relax a cluster, with the search for lower states (first steps chosen on PET-OMat-S v1.0.0, corrected to them), in the DFT code, 2 runs (97 to 98 atoms): 529 to 582 s each on 32 vCPUs (AMD EPYC 9755).", "PBEsol points that relax a cluster, with the search for lower states, in the DFT code, 2 runs (98 atoms): 588 to 1,200 s each on 32 vCPUs (AMD EPYC 9755).", "r²SCAN+rVV10 points that relax a cluster, with the search for lower states (first steps chosen on PET-OMat-S v1.0.0, corrected to them), in the DFT code, 2 runs (97 to 98 atoms): 1,752 to 6,414 s each on 32 vCPUs (AMD EPYC 9755, Intel Xeon).", "RPBE points that relax a cluster, with the search for lower states (first steps chosen on PET-OMat-S v1.0.0, corrected to them), in the DFT code, 2 runs (97 to 98 atoms): 628 to 1,019 s each on 32 vCPUs (AMD EPYC 9755, Intel Xeon).", "PBEsol single points of a cluster lifted off its slab, with the search for lower states, in the DFT code (2 atoms): 18 s on 8 vCPUs (AMD EPYC 9755).", "r²SCAN+rVV10 relaxation of a clean slab (96 atoms): 3,989 s on 16 vCPUs (AMD EPYC).", "PBEsol relaxation of a clean slab, 2 runs (96 atoms): 215 to 788 s each on 16 vCPUs (AMD EPYC).", "test of whether clusters break a slab's bonds, on the learned potential PET-MAD-S v1.6.0 (100 atoms): 133 s on 4 vCPUs (Intel Xeon).", "test of whether clusters break a slab's bonds, on the learned potential PET-OMat-S v1.0.0 (100 atoms): 90 s on 4 vCPUs (Intel Xeon).", "drawing of a cluster's random starts, 14 runs (97 to 102 atoms): 2 to 4 s each on 4 vCPUs (AMD EPYC, Intel Xeon).", "RPBE relaxation of a clean slab, 2 runs (96 atoms): 201 to 962 s each on 16 vCPUs (AMD EPYC).", "PBEsol single point of a clean slab, with the search for lower states, in the DFT code (96 atoms): 452 s on 16 vCPUs (AMD EPYC).", "PBEsol states of a free atom in the DFT code (1 atoms): 46 s on 8 vCPUs (Intel Xeon).", "single point of the clean slab, with no result as it ran out of memory: 1,421 s on 16 vCPUs (AMD EPYC).", "r²SCAN+rVV10 single point of a clean slab, with the search for lower states, in the DFT code (96 atoms): 1,662 s on 32 vCPUs (AMD EPYC).", "r²SCAN+rVV10 states of a free atom in the DFT code (1 atoms): 122 s on 8 vCPUs (AMD EPYC).", "RPBE single point of a clean slab, with the search for lower states, in the DFT code (96 atoms): 807 s on 16 vCPUs (AMD EPYC).", "RPBE states of a free atom in the DFT code (1 atoms): 24 s on 8 vCPUs (Intel Xeon)."]}